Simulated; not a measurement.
{"formula": "NbNiP2", "space_group": "P6_3/mmc", "property": "orbital make-up of the electronic states", "method": {"name": "r²SCAN, with Löwdin's projections of the states", "program": "our DFT code", "known_error": "In our tests on 61 crystals, our DFT code and VASP agreed within 0.05 eV on a centre and 1 point on a share nine times in ten, but another choice of orbitals often changes a share by 10 to 60% of itself, and typically moves a centre by 0.1 eV, or by 0.3 for an early metal's d and 0.7 for a metal's p."}, "notes": ["Our DFT code projects the states on free atoms' orbitals, made orthogonal by Löwdin's method, and our own script averages over energy, so counts and shares are approximate.", "A shell's centre is the mean energy of the middle 80% of its filled states, over all its element's atoms, and its marks are the means around their 10% and 90% points. Its count includes its share of the bonds, so a formally empty shell has one too.", "Energies are from the Fermi level, and states are counted down to −12 eV, or −17 for Nb 4d and P 3p. A shell may have gaps between its marks, so its centre is a mean and needn't be a level. Weight in a distant band can pull a mark far out, and the centre too.", "Densities of states are of both spins, and are converged to about 5%, except beside narrow peaks and in dips. Those at the Fermi level are averaged over about 0.1 eV, so beside a steep edge they take in its tail.", "The rest of the states lies in shells that aren't named, such as most elements' outer s, or in no orbital, as between the atoms. Most metals' empty p shells aren't projected on, so their neighbours' counts and shares take in part of that weight."], "structure": {"cell": {"a": 3.376, "c": 11.372}, "sites": [["Nb", "2b", 0, 0, 0.25], ["Ni", "2a", 0, 0, 0], ["P", "4f", "1/3", "2/3", 0.1071]], "relaxed_in": "r²SCAN", "starting_structure": "a guess, made by putting other elements into another crystal's structure, and relaxing or resizing it with learned potentials"}, "values": {"filled_shells": {"Nb 4d": {"electrons_per_atom": 4.4, "centre_eV": -2.8, "lower_mark_eV": -8.0, "upper_mark_eV": -0.6}, "Ni 3d": {"electrons_per_atom": 8.8, "centre_eV": -2.86, "lower_mark_eV": -4.8, "upper_mark_eV": -1.3}, "P 3p": {"electrons_per_atom": 3.6, "centre_eV": -4.2, "lower_mark_eV": -6.6, "upper_mark_eV": -1.3}}, "states_at_the_fermi_level_per_eV_per_atom": 0.39, "mean_states_per_eV_per_atom_in_ranges_from_the_fermi_level": {"−1.5 to 0 eV": 0.59, "−0.3 to 0 eV": 0.41, "0 to 0.3 eV": 0.36, "0 to 1.5 eV": 0.32}, "shares_at_the_fermi_level_percent": {"Nb 4d": 40, "P 3p": 27, "Ni 3d": 27, "the rest": 6}, "states_at_the_fermi_level_per_eV_per_atom_of_its_element": {"Nb 4d": 0.62, "Ni 3d": 0.42, "P 3p": 0.21}}, "ground_state": {"method": "r²SCAN", "program": "our DFT code", "energy_above_hull_meV_per_atom": 0, "magnetic_order": "none"}, "notes_on_the_results": {"notes": ["Within 1.5 eV of the Fermi level the density of states, per eV and atom and averaged over about 0.1 eV, is highest (0.81) at −1.05 eV. It stays above half of that from −2.68 to −0.18 eV, which reaches beyond those 1.5 eV. Within 1.5 eV of the Fermi level it is lowest (0.16) at +0.65 eV."]}, "run_times": {"this_property": ["Our DFT code, r²SCAN single point with density of states (8 atoms, 432 k-points, 2,904-point k-mesh for the density of states): 33 s on 4 vCPUs (AMD EPYC)."]}}